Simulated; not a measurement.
{"material": "amorphous Ge₃₀Si₁₀S₄₈.₆Se₁₁.₄", "family": "chalcogenide glasses", "design": {"Ge": 30, "As": 0, "Sb": 0, "Si": 10, "Ga": 0, "chalcogens": {"S": 81, "Se": 19}}, "nominal_atomic_percent": {"Ge": 30, "Si": 10, "S": 48.6, "Se": 11.4}, "method": "One small cell of this glass, which a learned potential quenched from the melt. r²SCAN-D3 in the DFT code relaxed the atoms without spin, in a cell whose volume the potential had set, and HSE06 was run on the result. A gap lies between a cell's highest filled and lowest empty levels at Γ. The gap without tail states leaves about four orbitals per hundred atoms out of each band. The formation energy is from the elements' crystals, with no correction. The quench is many orders of magnitude faster than any real melt's, and the glass has no hydrogen or pores, so a deposited film may be denser or lighter. This composition may crystallise or unmix when it is really melted. In tests r²SCAN-D3 lowered the potential's resting cells by 20 to 75 meV/atom, so the potential's structures are approximate.", "check_against_measurements": "None of these values has been checked against measurements.", "atoms_in_the_cell": {"Ge": 24, "S": 39, "Se": 9, "Si": 8}, "shows_crystalline_order": false, "formation_energy_ev_per_atom": -0.347, "r2scan_gap_ev": 1.258, "r2scan_gap_without_tail_states_ev": 2.269, "hse06_gap_ev": 1.753, "hse06_gap_without_tail_states_ev": 2.807, "relaxation": {"converged": true, "steps": 18, "energy_change_ev": -1.655, "largest_force_left_ev_per_angstrom": 0.045}, "structure_from_the_learned_potential": {"cubic_cell_side_angstrom": 12.904, "positions_angstrom": {"Ge": [[12.269, 5.529, 10.021], [3.416, 7.589, 0.715], [0.824, 7.32, 7.163], [0.316, 0.975, 2.604], [12.575, 4.127, 3.98], [11.858, 0.292, 11.992], [1.624, 2.801, 9.616], [8.521, 12.447, 10.934], [9.669, 10.217, 8.475], [1.973, 1.703, 5.424], [5.839, 10.304, 1.344], [5.669, 6.972, 7.038], [11.943, 2.914, 11.911], [2.669, 0.462, 12.814], [8.062, 0.312, 6.775], [11.602, 9.174, 9.844], [9.817, 10.028, 5.394], [9.963, 1.535, 2.99], [8.784, 4.941, 8.882], [3.022, 12.4, 7.005], [1.993, 0.289, 10.315], [2.441, 10.257, 2.174], [2.46, 9.765, 11.473], [10.079, 6.94, 12.022]], "S": [[9.35, 4.5, 1.436], [3.69, 11.15, 0.245], [12.0, 3.346, 9.457], [1.025, 9.505, 7.573], [10.434, 6.781, 9.532], [7.062, 4.786, 3.713], [4.287, 4.269, 10.902], [3.24, 5.38, 0.983], [3.963, 1.433, 6.416], [7.871, 10.651, 9.794], [5.97, 3.145, 0.836], [0.905, 0.149, 6.64], [8.552, 4.023, 11.07], [0.505, 12.515, 0.747], [1.197, 3.792, 5.6], [12.738, 6.238, 3.226], [4.336, 8.679, 2.48], [9.465, 7.045, 3.988], [12.179, 5.774, 12.232], [6.668, 11.449, 6.243], [6.517, 2.875, 8.521], [8.074, 0.861, 4.436], [4.234, 5.187, 7.593], [2.404, 7.319, 5.582], [2.389, 0.931, 3.364], [10.851, 9.139, 11.972], [6.517, 6.293, 0.383], [8.981, 8.691, 6.94], [12.879, 3.11, 1.997], [11.762, 6.464, 6.55], [11.636, 0.183, 3.923], [8.58, 10.361, 3.535], [3.496, 10.775, 5.486], [9.459, 1.09, 9.579], [5.529, 11.992, 2.928], [4.457, 8.711, 8.085], [10.235, 11.796, 6.793], [1.338, 3.078, 11.893], [11.817, 9.375, 4.57]], "Se": [[3.637, 11.821, 9.203], [4.292, 8.139, 11.522], [10.366, 3.542, 4.847], [1.448, 6.184, 9.153], [6.606, 0.817, 11.487], [12.747, 12.056, 10.082], [6.867, 6.528, 9.396], [1.259, 8.615, 0.647], [9.859, 12.225, 12.871]], "Si": [[7.215, 4.681, 1.596], [5.025, 4.829, 12.851], [7.765, 2.287, 10.183], [5.499, 4.694, 9.179], [2.936, 9.098, 6.66], [7.165, 11.801, 4.234], [9.176, 5.001, 3.516], [11.499, 7.269, 4.586]]}}, "structure_relaxed_by_dft": {"cubic_cell_side_angstrom": 12.904, "positions_angstrom": {"Ge": [[12.294, 5.764, 10.119], [3.537, 7.335, 0.865], [0.823, 7.314, 7.201], [0.197, 0.865, 2.475], [12.435, 3.989, 3.921], [11.622, 0.467, 11.815], [1.478, 2.991, 9.525], [8.481, 12.537, 10.684], [10.08, 10.142, 8.513], [1.908, 1.634, 5.308], [5.843, 10.151, 0.895], [5.55, 7.17, 7.059], [11.736, 3.16, 11.921], [2.387, 1.017, 12.582], [7.946, 12.796, 6.855], [12.748, 9.368, 10.659], [9.784, 9.977, 5.365], [9.812, 1.345, 2.976], [8.969, 5.28, 8.888], [2.938, 12.493, 7.025], [1.678, 0.459, 10.183], [2.928, 10.292, 2.352], [2.291, 9.544, 11.945], [10.429, 7.302, 12.36]], "S": [[9.371, 4.537, 1.576], [3.673, 11.118, 0.166], [11.93, 3.6, 9.494], [0.823, 9.513, 7.575], [10.456, 7.023, 9.831], [6.946, 4.585, 3.756], [4.469, 4.156, 10.862], [3.39, 5.127, 1.147], [3.929, 1.447, 6.208], [7.982, 10.795, 9.439], [6.057, 2.955, 0.878], [0.82, 0.322, 6.733], [8.606, 4.154, 10.997], [0.438, 12.691, 0.519], [1.128, 3.734, 5.436], [12.451, 6.1, 3.202], [4.699, 8.547, 2.412], [9.248, 6.778, 4.471], [12.428, 5.906, 12.31], [6.516, 11.185, 5.982], [6.804, 3.13, 8.296], [8.003, 0.739, 4.451], [4.277, 5.178, 7.577], [2.407, 7.424, 5.611], [2.265, 0.845, 3.254], [11.456, 9.364, 12.504], [6.591, 6.127, 0.341], [9.008, 8.695, 6.97], [12.66, 3.01, 1.949], [11.836, 6.296, 6.644], [11.59, 0.044, 3.816], [8.693, 10.307, 3.434], [3.234, 10.858, 5.496], [9.562, 1.197, 9.454], [5.73, 11.903, 2.523], [4.256, 8.813, 8.23], [10.225, 11.788, 6.598], [1.237, 3.09, 11.918], [11.733, 9.17, 4.47]], "Se": [[3.42, 11.975, 9.251], [4.063, 7.902, 11.563], [10.281, 3.311, 4.87], [1.499, 6.342, 9.247], [6.547, 0.921, 11.079], [12.562, 11.908, 10.069], [6.838, 6.686, 9.343], [1.444, 8.418, 1.192], [9.654, 12.291, 12.72]], "Si": [[7.235, 4.538, 1.627], [5.107, 4.632, 12.851], [7.887, 2.434, 10.021], [5.616, 4.754, 9.099], [2.807, 9.218, 6.767], [7.172, 11.675, 4.052], [9.038, 4.858, 3.658], [11.347, 7.12, 4.726]]}}, "run_times": ["a learned potential's quench at 0.5 K/ps in LAMMPS, 4 melts to a run, 4 runs (399 to 401 atoms): 4,947 to 5,458 s each on 4 vCPUs (AMD EPYC, Intel Xeon).", "a learned potential's quench of 6 small cells in LAMMPS (80 atoms): 316 s on 4 vCPUs (AMD EPYC).", "r²SCAN-D3 relaxation, 6 runs (79 to 80 atoms): 81 to 216 s each on 16 vCPUs (AMD EPYC, Intel Xeon).", "r²SCAN-D3 single point, 6 runs (79 to 80 atoms): 7 to 24 s each on 16 vCPUs (AMD EPYC, Intel Xeon).", "HSE06 single point, 6 runs (79 to 80 atoms): 21 to 50 s each on 16 vCPUs (AMD EPYC, Intel Xeon)."]}